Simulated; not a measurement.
{"what": "One Ar atom of 50 eV hits fluorinated monoclinic HfO₂(-111), with 18.3 F per nm², after 4.6 exchanges per nm² of O for 2 F, along the normal, as an ion from a plasma would", "aimed_at": "a point 0.1 Å from the highest Hf atom", "series": "Other records change one of the energy, the projectile, the angle, the aim and the surface.", "method": "Born–Oppenheimer dynamics on r²SCAN forces from plane-wave PAW DFT in VASP, at a cutoff of 400 eV, with the PAW files F_GW_new, Hf_sv_GW, O_GW_new and Ar_GW, the Γ point, Gaussian smearing of 0.08 eV and no dipole correction. Our script moved the atoms by velocity Verlet, with a varying time step. The slab was relaxed in r²SCAN, to forces of 0.04 eV/Å, and starts at rest, with no thermal or zero-point motion. The Ar arrives as a neutral atom with 50 eV far from the surface, and stands for an ion that has been neutralised on its way in. The atoms at the slab's back are on weak springs, with friction and a mass of at least 16 daltons, so that they take up the shock as a deep solid would. Atoms over 4.6 Å to the side of the first contact have a weaker friction, which takes up what would have spread sideways, unless the projectile has touched them or they're off their sites. Spin-polarised states are tried as atoms come loose. They're also tried every 70 steps while a bond is broken. If a trial's state is lower, and the atom or group that gains the moment is loose, that gets the difference back as motion, having been pulled back by too high a state. Otherwise the difference is lost. Whatever comes clear of the slab is taken out of the cell, and its energy is corrected for the rest of its way by calculating it and the slab apart. The run ends 60 fs after the last atom had 1 eV or was on its way out, or at a limit of time or steps. It goes on for up to 510 fs after the hardest collision while a halogen, or a projectile heavier than He, is driven in and most of the energy is potential, since it may then rebound. If a bond has changed, an atom other than H is over 2 Å from its place, or the slab has gained or lost an atom, it's then relaxed with its back held, which is a sudden quench.", "surface": "The slab was cut from the bulk crystal, with 3 trilayers, of which the lowest is held. Some of the top layer's O were each exchanged for two F, at places that were sought with the learned potential PET-MAD and ranked in r²SCAN+rVV10. That layer is an oxyfluoride, with about a quarter of the F below the surface. Its back has the same ending, which is held too. The modified layer is the lowest of 18,042 structures that a search on learned potentials tried, of which r²SCAN+rVV10 in our DFT code relaxed and ranked the best. It needn't be the form that a plasma leaves. The cell is Hf₃₆O₄₂F₆₀, over 131 Å², and 13.2 Å thick. Here only 45 atoms count as its back, and the rest are free. Before the impact, as judged by distance, 60 of the cell's 60 F atoms are already bonded to the host.", "known_errors": "This is one trajectory, and no yield or mean. The first collision changes smoothly with the aim and the energy, but what leaves and what damage stays can change wholly with a shift of a few tenths of an Å, as a real surface's vibrations would bring. The surface is undamaged, where one under a plasma is soon disordered. The electrons stay in their ground state, so an ion's neutralisation energy and any heating of the electrons are left out. Along the part of its path that lies no more than 1 Å outside the slab, Lindhard and Scharff's formula puts the projectile's loss to them at 1.1 eV (2% of its energy), which is only a rough guide for so slow an atom, and ignores the slab's gap, which should lessen it. The usual cells' sizes and frictions were tested with the learned potential NEP89 and a ZBL repulsion, on 780 impacts of Ar at 25 to 75 eV on 13 surfaces, against cells of about 800 to 1,500 atoms, which for the amorphous ones were wider but no deeper. The projectile's fate was the same in 97%, and the energy that it kept differed by a mean 0.4% of the impact's. Where either cell lost an atom off its top, both lost as many in about 70%. The counts of broken bonds differed by 28% of their mean. This sort of impact hasn't been checked against measurements.", "depths": "Depths count down from the host's top, which is the highest atom of its own elements in the slab at rest, outside any loose molecule, and are negative above that. Bonds are judged by distance.", "first_atoms_near_the_line_of_flight_in_r²SCAN": [{"atom": "F", "depth_Å": -1.24, "off_the_line_by_Å": 1.35, "bonded_to": "1 Hf", "its_shortest_bond_Å": 1.87, "Bader_charge_e": -0.64}, {"atom": "F", "depth_Å": -1.01, "off_the_line_by_Å": 1.67, "bonded_to": "1 Hf", "its_shortest_bond_Å": 1.88, "Bader_charge_e": -0.64}, {"atom": "Hf", "depth_Å": 0.0, "off_the_line_by_Å": 0.1, "bonded_to": "6 F", "its_shortest_bond_Å": 1.87, "Bader_charge_e": 2.77}, {"atom": "F", "depth_Å": -0.42, "off_the_line_by_Å": 1.99, "bonded_to": "2 Hf", "its_shortest_bond_Å": 2.09, "Bader_charge_e": -0.72}], "the_trajectory_in_r²SCAN": {"fs": 324, "steps": 150, "the_projectile's_greatest_depth_Å": -1.37, "its_closest_approaches_Å": {"F": 1.69, "Hf": 1.44}, "what_came_clear": [{"what": "Ar", "through": "the top", "clear_after_fs": 53, "kinetic_energy_far_away_eV": 17.53, "degrees_from_the_normal": 22, "turned_by_degrees": 158, "cost_of_the_rest_of_its_way_when_taken_out_eV": 0.02}], "greatest_kinetic_energy_of_one_of_the_slab's_atoms_eV": {"O": {"in_the_trajectory": 0.51, "from_a_head-on_collision_of_two_free_atoms": 40.84}, "Hf": {"in_the_trajectory": 17.19, "from_a_head-on_collision_of_two_free_atoms": 29.89}, "F": {"in_the_trajectory": 6.82, "from_a_head-on_collision_of_two_free_atoms": 43.68}}, "where_the_energy_is_at_the_end_eV": {"the_motion_of_all_that_left": 17.53, "the_motion_of_all_that_stayed": 10.68, "potential_energy": 15.08, "taken_up_by_friction": 7.49, "lost_by_the_total's_error": -0.78}, "some_steps": {"columns": ["fs", "the projectile's depth, Å", "its kinetic energy, eV", "its nearest atom, Å", "the slab's kinetic energy, eV", "the potential energy, eV"], "rows": [[0.8, -4.41, 50.02, "F 3.44", 0.0, -0.03], [5.0, -3.76, 49.96, "F 2.86", 0.0, 0.03], [9.2, -3.11, 49.25, "F 2.31", 0.01, 0.71], [13.5, -2.47, 45.2, "F 1.86", 0.27, 4.5], [18.1, -1.83, 32.71, "F 1.69", 3.32, 13.86], [23.7, -1.37, 1.83, "Hf 1.44", 14.41, 34.0], [28.7, -1.56, 13.16, "Hf 1.83", 26.02, 10.78], [36.0, -2.17, 17.57, "F 2.48", 24.67, 8.02], [43.1, -2.77, 17.58, "F 2.96", 21.88, 10.82], [50.1, -3.37, 17.56, "F 3.51", 20.79, 11.92], [90.5, null, null, null, 18.26, 13.87], [299.6, null, null, null, 10.97, 15.61]]}}, "the_hardest_collision": {"about": "The step with the greatest force on the projectile, before anything had left. Its potential energy counts from the slab at rest and the projectile far away, and is a single point in each method on r²SCAN's structures.", "fs": 23.7, "depth_Å": -1.37, "nearest_atom": "Hf", "distance_Å": 1.44, "r²SCAN_force_eV_per_Å": 115.8, "the_projectile's_kinetic_energy_eV": 1.83, "potential_energy_eV": {"r²SCAN": 34.0, "r²SCAN+rVV10": 33.87, "PBEsol": 32.93, "RPBE": 34.59, "HSE06": 33.82}, "the_methods'_spread": "1.66 eV, which is 3% of the impact's energy"}, "afterwards": {"about": "The slab was relaxed in r²SCAN to forces of 0.07 eV/Å, which can leave a few tenths of an eV of strain. The lasting energy is that of this slab, and of each atom or group that was taken out, relaxed and at rest, over the untouched slab's and the free projectile's. The other methods' are single points on r²SCAN's structures.", "lasting_energy_eV (negative is downhill)": {"r²SCAN": 3.4, "r²SCAN+rVV10": 3.19, "PBEsol": 3.21, "RPBE": 4.31}, "methods_on_its_sign": "they agree", "starting_places_with_no_like_atom_within_1_Å": "2 Hf and 11 F", "the_furthest_moves_of_over_1_Å": ["F from 1.08 -0.80 1.24 to 0.58 -2.44 -2.71", "F from -2.05 3.32 0.27 to 1.72 2.74 0.80", "F from -1.82 3.29 -2.53 to -1.11 3.56 0.83", "Hf from -0.09 -0.03 0.00 to -1.18 1.23 -2.87", "F from -0.61 1.32 -1.56 to -1.66 3.20 -2.99", "F from -1.66 0.19 1.01 to -2.24 0.70 -1.43", "F from -0.08 -0.87 -3.47 to 0.19 -1.70 -5.27", "F from 0.45 1.94 0.42 to -0.13 2.19 -1.34", "F from 1.37 -0.60 -1.50 to 0.42 -0.06 -2.49", "Hf from -0.56 3.30 -0.86 to 0.46 3.76 -0.16"]}, "starting_structure": {"about": "36 atoms at and beneath the first contact, relaxed in r²SCAN. All places are in Cartesian Å, with x and y from the aim, and z from the host's top. The line of flight crosses x = y = 0 at z = 0.00.", "cell": [[11.87, 0.0, 0.0], [-4.945, 11.033, 0.0], [0.0, 0.0, 27.2]], "r²SCAN_gap_on_these_k-points_eV": 5.08, "atoms": ["F 1.08 -0.80 1.24", "F -1.66 0.19 1.01", "F 0.45 1.94 0.42", "F 0.67 4.51 0.41", "F -2.05 3.32 0.27", "Hf -0.09 -0.03 0.00", "Hf -0.56 3.30 -0.86", "F -1.05 -1.58 -0.97", "F 4.81 1.41 -1.02", "F -0.72 5.31 -1.32", "F 1.37 -0.60 -1.50", "F -0.61 1.32 -1.56", "F -4.25 2.84 -1.62", "F -3.38 -2.66 -1.92", "F 1.11 3.67 -2.12", "F 0.18 -3.34 -2.14", "F 2.42 1.52 -2.19", "F -5.16 0.34 -2.27", "F -1.82 3.29 -2.53", "F 2.98 -3.92 -2.54", "F -2.42 -0.43 -2.68", "O 3.90 -0.61 -2.90", "Hf -1.51 -2.32 -2.92", "F -2.23 -4.31 -3.08", "Hf 1.89 -0.10 -3.44", "F -0.08 -0.87 -3.47", "Hf 1.23 -4.17 -3.68", "Hf 2.22 3.21 -3.75", "Hf -4.09 -0.26 -3.86", "F 0.79 1.66 -4.01", "O 2.27 -2.16 -4.04", "O -3.33 1.59 -4.17", "O -3.12 -2.21 -4.32", "O 3.25 1.41 -4.39", "O -0.38 -3.18 -4.54", "F -1.24 0.62 -5.39"]}, "run_times": ["r²SCAN relaxation in VASP (138 atoms): 2,755 s on 32 vCPUs (Intel Xeon).", "single points of a free atom or molecule in VASP, in several spin states (r²SCAN) (1 atoms): 32 s on 16 vCPUs (AMD EPYC).", "a leg of a r²SCAN trajectory in VASP, 3 runs (139 atoms): 3,432 to 7,893 s each on 32 vCPUs (AMD EPYC, Intel Xeon).", "r²SCAN relaxation in VASP, after an impact (138 atoms): 4,975 s on 32 vCPUs (AMD EPYC).", "single points in VASP (r²SCAN, r²SCAN+rVV10, PBEsol, RPBE), 3 runs (138 to 139 atoms): 495 to 749 s each on 32 vCPUs (AMD EPYC, Intel Xeon).", "single points of a free atom or molecule in VASP, in several spin states (r²SCAN, r²SCAN+rVV10, PBEsol, RPBE) (1 atoms): 54 s on 16 vCPUs (AMD EPYC).", "r²SCAN single point in VASP, with Bader's charges by critic2 (138 atoms): 409 s on 32 vCPUs (AMD EPYC).", "single points in VASP (r²SCAN, HSE06), 2 runs (138 to 139 atoms): 2,366 to 3,532 s each on 32 vCPUs (AMD EPYC, Intel Xeon).", "single points of a free atom or molecule in VASP, in several spin states (r²SCAN, HSE06) (1 atoms): 52 s on 16 vCPUs (AMD EPYC)."]}